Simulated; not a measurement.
{"series": "Pt clusters on bare AlN(10-10)", "what_changes": "the number of atoms", "about": "These values are gathered from the members' own records, and the series may have further members that aren't given here. A pair of members is compared in the methods that have both. The methods disagree on it if two put it in opposite orders, each by more than any stated margin, and it's otherwise too close to tell if one is within that margin. Signs are counted likewise. A percentage is null where the mean size is within the margin. Agreement between methods doesn't show that they're right.", "quantities": [{"quantity": "heaped less flat, for the whole cluster (positive if flat is lower), in eV", "methods_and_checks": ["Slab DFT in our DFT code, on the lowest flat and heaped clusters that a search with learned potentials and DFT found. Each semilocal method relaxed those, and any hybrid's or VASP's values are single points. A positive binding is a gain. One that breaks or much stretches a bond of the slab counts as reacted, and is used only where no other was found, or where most clusters react. A cluster is heaped if an atom sits on top of others, or stands over 1.2 Å above one and clearly further from the slab, so an upright one counts. Any other is called flat, and can be tilted, puckered or even three-dimensional. Either may be a saddle. This method missed our own marks against measurements. In r²SCAN+rVV10, dimers' binding on metals had a median error of 47% (0.09 eV; always guessing the measured median gives 34%), too strong in 6 of 14, with the right sign in 10 of 11 changes over 0.1 eV. Lone atoms' binding, nearly all on metals, had a median error of 26% (0.53 eV; always guessing the measured median gives 15%), too strong in 21 of 26, with the right sign in 48 of 62 changes over 0.1 eV. Whether the flat cluster of six is the lower gave the observed wetting in 50 of 59 pairs, and wrongly said 'wets' in 9 and 'does not wet' in 0, while guessing that metals alone are wetted gets 50. No nitride, silica or passivated face was among these. The search can miss a form's lowest cluster, and the slab, its mesh or a sheet's cell can be too small. A search of twice the effort from another seed, on 25 random pairs whose surface mostly stays intact, ended over 0.1 eV lower for 8 of 129 structures and as much higher for 1 (by at most 1.2 eV, or 11% of that one's binding against free atoms). It found 6 forms that the first hadn't, and missed 3. With a denser mesh (and a metal one layer thicker) or a wider sheet, the binding per atom of 12 clusters of four against free atoms moved by at most 0.09 eV (2%). Heaped less flat moved by at most 0.11 eV (10% of its mean size), but for one case whose new search missed the lowest heap, by 2.0 eV."], "members": [{"member": "2 atoms", "note": "Its own record lists doubts.", "r²SCAN+rVV10": 1.86, "PBEsol": 1.91, "rev-vdW-DF2": 1.74, "HSE06+D3(BJ)": 2.02}, {"member": "3 atoms", "note": "Its own record lists doubts.", "r²SCAN+rVV10": 0.86, "PBEsol": 0.83, "rev-vdW-DF2": 0.84}, {"member": "4 atoms", "note": "Its own record lists doubts.", "r²SCAN+rVV10": 0.23, "PBEsol": 0.41, "rev-vdW-DF2": 0.43, "HSE06+D3(BJ)": 0.24}, {"member": "5 atoms", "note": "Its own record lists doubts.", "r²SCAN+rVV10": 0.23, "PBEsol": 0.18, "rev-vdW-DF2": 0.21}, {"member": "6 atoms", "note": "Its own record lists doubts.", "r²SCAN+rVV10": 0.13, "PBEsol": 0.27, "rev-vdW-DF2": 0.18, "HSE06+D3(BJ)": 0.14}], "agreement": {"margin": 0.05, "all methods": {"on_each_member's_sign": {"agree": 5, "disagree": 0}, "on_each_pair's_order": {"agree": 8, "disagree": 1, "too_close_to_tell": 1}}, "PBEsol against r²SCAN+rVV10": {"on_each_member's_sign": {"agree": 5, "disagree": 0}, "on_each_pair's_order": {"agree": 8, "disagree": 1, "too_close_to_tell": 1}, "mean_difference": 0.058, "mean_absolute_difference_as_percent_of_the_mean_size": 13.6, "mean_absolute_difference_in_changes_between_members_as_percent_of_their_mean_size": 15.4}, "rev-vdW-DF2 against r²SCAN+rVV10": {"on_each_member's_sign": {"agree": 5, "disagree": 0}, "on_each_pair's_order": {"agree": 8, "disagree": 0, "too_close_to_tell": 2}, "mean_difference": 0.018, "mean_absolute_difference_as_percent_of_the_mean_size": 12.4, "mean_absolute_difference_in_changes_between_members_as_percent_of_their_mean_size": 17.4}, "HSE06+D3(BJ) against r²SCAN+rVV10": {"on_each_member's_sign": {"agree": 3, "disagree": 0}, "on_each_pair's_order": {"agree": 3, "disagree": 0}, "mean_difference": 0.06, "mean_absolute_difference_as_percent_of_the_mean_size": 8.1, "mean_absolute_difference_in_changes_between_members_as_percent_of_their_mean_size": 8.7}}}, {"quantity": "binding of the last atom, against a lone adatom, in eV", "methods_and_checks": ["Slab DFT in our DFT code, on the lowest flat and heaped clusters that a search with learned potentials and DFT found. Each semilocal method relaxed those, and any hybrid's or VASP's values are single points. A positive binding is a gain. One that breaks or much stretches a bond of the slab counts as reacted, and is used only where no other was found, or where most clusters react. A cluster is heaped if an atom sits on top of others, or stands over 1.2 Å above one and clearly further from the slab, so an upright one counts. Any other is called flat, and can be tilted, puckered or even three-dimensional. Either may be a saddle. This method missed our own marks against measurements. In r²SCAN+rVV10, dimers' binding on metals had a median error of 47% (0.09 eV; always guessing the measured median gives 34%), too strong in 6 of 14, with the right sign in 10 of 11 changes over 0.1 eV. Lone atoms' binding, nearly all on metals, had a median error of 26% (0.53 eV; always guessing the measured median gives 15%), too strong in 21 of 26, with the right sign in 48 of 62 changes over 0.1 eV. Whether the flat cluster of six is the lower gave the observed wetting in 50 of 59 pairs, and wrongly said 'wets' in 9 and 'does not wet' in 0, while guessing that metals alone are wetted gets 50. No nitride, silica or passivated face was among these. The search can miss a form's lowest cluster, and the slab, its mesh or a sheet's cell can be too small. A search of twice the effort from another seed, on 25 random pairs whose surface mostly stays intact, ended over 0.1 eV lower for 8 of 129 structures and as much higher for 1 (by at most 1.2 eV, or 11% of that one's binding against free atoms). It found 6 forms that the first hadn't, and missed 3. With a denser mesh (and a metal one layer thicker) or a wider sheet, the binding per atom of 12 clusters of four against free atoms moved by at most 0.09 eV (2%). Heaped less flat moved by at most 0.11 eV (10% of its mean size), but for one case whose new search missed the lowest heap, by 2.0 eV."], "members": [{"member": "2 atoms", "note": "Its own record lists doubts.", "r²SCAN+rVV10": 0.61, "PBEsol": 0.55, "rev-vdW-DF2": 0.4, "HSE06+D3(BJ)": 0.41}, {"member": "3 atoms", "note": "Its own record lists doubts.", "r²SCAN+rVV10": 1.03, "PBEsol": 1.16, "rev-vdW-DF2": 1.01}, {"member": "4 atoms", "note": "Its own record lists doubts.", "r²SCAN+rVV10": 1.09, "PBEsol": 1.41, "rev-vdW-DF2": 1.18}, {"member": "5 atoms", "note": "Its own record lists doubts.", "r²SCAN+rVV10": 1.38, "PBEsol": 1.16, "rev-vdW-DF2": 1.09}, {"member": "6 atoms", "note": "Its own record lists doubts.", "r²SCAN+rVV10": 1.21, "PBEsol": 1.61, "rev-vdW-DF2": 1.3}], "agreement": {"margin": 0.05, "all methods": {"on_each_member's_sign": {"agree": 5, "disagree": 0}, "on_each_pair's_order": {"agree": 7, "disagree": 2, "too_close_to_tell": 1}}, "PBEsol against r²SCAN+rVV10": {"on_each_member's_sign": {"agree": 5, "disagree": 0}, "on_each_pair's_order": {"agree": 7, "disagree": 2, "too_close_to_tell": 1}, "mean_difference": 0.114, "mean_absolute_difference_as_percent_of_the_mean_size": 21.2, "mean_absolute_difference_in_changes_between_members_as_percent_of_their_mean_size": 94.2}, "rev-vdW-DF2 against r²SCAN+rVV10": {"on_each_member's_sign": {"agree": 5, "disagree": 0}, "on_each_pair's_order": {"agree": 8, "disagree": 2}, "mean_difference": -0.068, "mean_absolute_difference_as_percent_of_the_mean_size": 13.2, "mean_absolute_difference_in_changes_between_members_as_percent_of_their_mean_size": 61.6}}}, {"quantity": "energy per atom over the bulk metal, in eV", "methods_and_checks": ["Slab DFT in our DFT code, on the lowest flat and heaped clusters that a search with learned potentials and DFT found. Each semilocal method relaxed those, and any hybrid's or VASP's values are single points. A positive binding is a gain. One that breaks or much stretches a bond of the slab counts as reacted, and is used only where no other was found, or where most clusters react. A cluster is heaped if an atom sits on top of others, or stands over 1.2 Å above one and clearly further from the slab, so an upright one counts. Any other is called flat, and can be tilted, puckered or even three-dimensional. Either may be a saddle. This method missed our own marks against measurements. In r²SCAN+rVV10, dimers' binding on metals had a median error of 47% (0.09 eV; always guessing the measured median gives 34%), too strong in 6 of 14, with the right sign in 10 of 11 changes over 0.1 eV. Lone atoms' binding, nearly all on metals, had a median error of 26% (0.53 eV; always guessing the measured median gives 15%), too strong in 21 of 26, with the right sign in 48 of 62 changes over 0.1 eV. Whether the flat cluster of six is the lower gave the observed wetting in 50 of 59 pairs, and wrongly said 'wets' in 9 and 'does not wet' in 0, while guessing that metals alone are wetted gets 50. No nitride, silica or passivated face was among these. The search can miss a form's lowest cluster, and the slab, its mesh or a sheet's cell can be too small. A search of twice the effort from another seed, on 25 random pairs whose surface mostly stays intact, ended over 0.1 eV lower for 8 of 129 structures and as much higher for 1 (by at most 1.2 eV, or 11% of that one's binding against free atoms). It found 6 forms that the first hadn't, and missed 3. With a denser mesh (and a metal one layer thicker) or a wider sheet, the binding per atom of 12 clusters of four against free atoms moved by at most 0.09 eV (2%). Heaped less flat moved by at most 0.11 eV (10% of its mean size), but for one case whose new search missed the lowest heap, by 2.0 eV."], "members": [{"member": "2 atoms", "note": "Its own record lists doubts.", "r²SCAN+rVV10": 1.57, "PBEsol": 1.67, "rev-vdW-DF2": 1.49}, {"member": "3 atoms", "note": "Its own record lists doubts.", "r²SCAN+rVV10": 1.33, "PBEsol": 1.38, "rev-vdW-DF2": 1.22}, {"member": "4 atoms", "note": "Its own record lists doubts.", "r²SCAN+rVV10": 1.19, "PBEsol": 1.17, "rev-vdW-DF2": 1.04}, {"member": "5 atoms", "note": "Its own record lists doubts.", "r²SCAN+rVV10": 1.05, "PBEsol": 1.09, "rev-vdW-DF2": 0.96}, {"member": "6 atoms", "note": "Its own record lists doubts.", "r²SCAN+rVV10": 0.99, "PBEsol": 0.96, "rev-vdW-DF2": 0.86}], "agreement": {"margin": 0.04, "all methods": {"on_each_member's_sign": {"agree": 5, "disagree": 0}, "on_each_pair's_order": {"agree": 10, "disagree": 0}}, "PBEsol against r²SCAN+rVV10": {"on_each_member's_sign": {"agree": 5, "disagree": 0}, "on_each_pair's_order": {"agree": 10, "disagree": 0}, "mean_difference": 0.028, "mean_absolute_difference_as_percent_of_the_mean_size": 3.9, "mean_absolute_difference_in_changes_between_members_as_percent_of_their_mean_size": 22.9}, "rev-vdW-DF2 against r²SCAN+rVV10": {"on_each_member's_sign": {"agree": 5, "disagree": 0}, "on_each_pair's_order": {"agree": 10, "disagree": 0}, "mean_difference": -0.112, "mean_absolute_difference_as_percent_of_the_mean_size": 9.1, "mean_absolute_difference_in_changes_between_members_as_percent_of_their_mean_size": 12.5}}}]}